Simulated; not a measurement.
{"material": "P6₃mc ZnS(10-10) [4H polytype] on I4/mcm SrS₂(100)", "family": "junctions of semiconductors and insulators", "design": {"substrate": "SrS2", "film": "ZnS P6_3mc", "fit": 1}, "method": "One abrupt interface between two stoichiometric slabs in vacuum, at 0 K, with the film strained to the substrate. Indices are on the axes of each space group's standard setting. Each crystal was relaxed beforehand in r²SCAN+rVV10 in VASP. The learned potential PET-MAD ranked its faces and endings, and with D3 chose the arrangement, and but for magnetic metals and some other magnets set the film's thinning and inner displacements and each slab's far face, which DFT holds as they are. r²SCAN+rVV10 in our DFT code (PAW, 480 eV, dipole correction) relaxed up to 6 Å on each side of the interface, and the same atoms of each slab alone, for up to three pairs of endings. The values are those of the pair with the highest work of separation less the cost of its two cuts, which is the potential's less what the bare slabs gain in DFT. Band edges are those of the unstrained bulk crystals in HSE06, plus any spin–orbit shift from r²SCAN in VASP, lined up by the atoms' potentials in each slab's middle, and followed to the interface along any field there.", "check_against_measurements": {"summary": "The valence offsets were compared with published measurements on 103 pairs, whatever face was measured, and the conduction offsets on 40, many of them derived from measured gaps. They were 0.91 and 0.93 eV off (root mean square). Half of the valence offsets were within 0.38 eV, but 19 missed by over 1 eV, and the worst by 3.9 eV. Sorted afterwards, those with a face that is said to be made neutral by a partly filled plane, or with a warning of a field, did no better than predicting no change, and those with a gap of over 6 eV were about 1.2 eV off. The work and the dipole are unchecked. About a fifth of the library was added after this comparison: most of its magnets, ordered alloys and semimetals, every crystal of over 24 atoms, and those with Pr, Nd or a noble gas.", "properties": {"valence offset": {"bar": "missed, with a mean error in a change of 0.92 eV, against a bar of 0.35 and 1.76 for predicting no change", "least_change_taken_as_resolved": "0.95 eV"}, "conduction offset": {"bar": "missed, with a mean error in a change of 0.70 eV, against a bar of 0.35 and 1.42 for predicting no change", "least_change_taken_as_resolved": "0.95 eV"}}}, "known_limit": "Our DFT code often warns that a k-mesh, which is shifted off Γ, lacks the crystal's symmetry. For 107 bulk crystals with that warning, the HSE06 gaps were within 0.1 eV of VASP's. Its effect on the slabs is untested.", "warnings": ["Nothing tests how far the two crystals would react in time, or whether this interface could be grown. Other faces, endings or oxygen contents can give very different values."], "substrate": {"formula": "SrS2", "space_group": "I4/mcm", "lattice_lengths_A": [6.103, 6.103, 7.635], "face": "(100)", "cells_in_the_ending": 1, "outer_planes_before_relaxing": "S₂, Sr₂ at 0.7 Å, S₂ at 1.5 Å", "on_the_relaxed_bare_face": "each element's outermost atom lies at a depth of 0.0 Å for S and 0.9 Å for Sr", "hse06_gap_eV": 2.38, "r2scan_rvv10_gap_without_spin_orbit_coupling_eV": 1.68, "spin_orbit_coupling_included": true, "bare_ionisation_energy_eV": 4.91, "bare_electron_affinity_eV": 2.53}, "film": {"formula": "ZnS", "space_group": "P6_3mc", "lattice_lengths_A": [3.796, 3.796, 12.425], "face": "(10-10)", "cells_in_the_ending": 1, "outer_planes_before_relaxing": "ZnS, Zn₂S₂ at 1.1 Å, ZnS at 2.2 Å", "on_the_relaxed_bare_face": "each element's outermost atom lies at a depth of 0.0 Å for S and 0.7 Å for Zn", "note": "The lattice lengths are the unstrained crystal's, and the bare levels the strained film's.", "hse06_gap_eV": 3.44, "r2scan_rvv10_gap_without_spin_orbit_coupling_eV": 2.73, "spin_orbit_coupling_included": true, "bare_ionisation_energy_eV": 6.82, "bare_electron_affinity_eV": 3.37}, "fit": "2 cells of ZnS(10-10) on 2 of SrS₂(100), with [1-210] along [001], in 93.2 Å² and 168 atoms; the film is strained by +0.6% and −1.8% in the plane and +0.4% along its normal", "values": {"valence_offset_eV": -1.37, "conduction_offset_eV": -0.31, "work_of_separation_J_per_m2": 0.72, "shortest_distance_across_A": 2.29, "interface_dipole_eV": 0.53, "alignment": "staggered (type II), with the lower conduction edge in ZnS and the higher valence edge in SrS₂"}, "standard_errors": {}, "definitions": {"valence_offset_eV": "The film's valence edge less the substrate's.", "conduction_offset_eV": "The film's conduction edge less the substrate's.", "work_of_separation_J_per_m2": "The energy to part the interface into two relaxed slabs, with the film still strained.", "shortest_distance_across_A": "The shortest distance between an atom of the substrate and one of the film.", "interface_dipole_eV": "How far joining raises the film's levels against the substrate's, from where a common vacuum level puts them."}, "search": ["the learned potential PET-MAD, with D3's dispersion, relaxed 32 placings, and has a work of separation of 0.73 J/m² for this one", "SrS₂ ends, before relaxing and in one cell of its face, in S₂, Sr₂ at 0.7 Å, S₂ at 1.5 Å", "ZnS ends, before relaxing and in one cell of its face, in ZnS, Zn₂S₂ at 1.1 Å, ZnS at 2.2 Å", "this ZnS is the 4H polytype, with four planes of anions to a repeat"], "other_endings": [], "bonding": "shortest distance across 2.29 Å (Zn–S, the film's atom first); contacts within 1.17 times their covalent radii and 0.7 Å of both atoms' shortest: Zn–S 2.1 per nm² at 2.29–2.32 Å, S–Sr 4.3 per nm² at 3.19–3.24 Å", "structure": {"cell_A": [[0.0, 7.635, 0.0], [-12.206, 0.0, 0.0], [0.0, 0.0, 51.2]], "symbols": "S S Sr Sr S S S S Sr Sr S S S S Sr Sr S S S S Sr Sr S S S S Sr Sr S S S S Sr Sr S S S S Sr Sr S S S S Sr Sr S S S S Sr Sr S S S S Sr Sr S S S S Sr Sr S S S S Sr Sr S S Zn S Zn Zn S S Zn S Zn S Zn Zn S S Zn S Zn S Zn Zn S S Zn S Zn S Zn Zn S S Zn S Zn S Zn Zn S S Zn S Zn S Zn Zn S S Zn S Zn S Zn Zn S S Zn S Zn S Zn Zn S S Zn S Zn S Zn Zn S S Zn S Zn S Zn Zn S S Zn S Zn S Zn Zn S S Zn S Zn S Zn Zn S S Zn S", "substrate_atoms": 72, "positions_from_the_learned_potential_A": [[-5.21, 0.0, 6.73], [-0.89, 3.82, 6.73], [-3.05, 5.73, 7.63], [-3.05, 1.91, 7.63], [-0.66, 0.0, 8.16], [-5.44, 3.82, 8.17], [-2.35, 3.82, 9.85], [-3.75, 0.0, 9.85], [-6.1, 1.91, 10.55], [-6.1, 5.73, 10.55], [-3.83, 3.82, 11.35], [-2.27, 0.0, 11.35], [-5.36, 0.0, 12.88], [-0.74, 3.82, 12.88], [-3.05, 5.73, 13.63], [-3.05, 1.91, 13.63], [-0.74, 7.64, 14.37], [-5.36, 3.82, 14.37], [-2.31, 3.82, 15.93], [-3.79, 0.0, 15.93], [-6.1, 1.91, 16.68], [-6.1, 5.73, 16.68], [-3.79, 3.82, 17.42], [-2.31, 7.64, 17.42], [-5.34, 0.0, 18.94], [-0.72, 3.82, 19.01], [-2.99, 5.73, 19.74], [-2.99, 1.91, 19.74], [-0.68, 0.0, 20.58], [-5.36, 3.82, 20.35], [-2.47, 3.82, 22.15], [-3.85, 0.0, 21.94], [-6.0, 1.91, 22.56], [-6.01, 5.72, 22.56], [-4.02, 3.82, 23.59], [-2.37, 0.01, 23.42], [-11.31, 0.0, 6.73], [-6.99, 3.82, 6.73], [-9.15, 5.73, 7.63], [-9.15, 1.91, 7.63], [-6.76, 0.0, 8.16], [-11.54, 3.82, 8.17], [-8.45, 3.82, 9.85], [-9.85, 0.0, 9.85], [-12.2, 1.91, 10.55], [-12.21, 5.73, 10.55], [-9.93, 3.82, 11.35], [-8.37, 0.0, 11.35], [-11.46, 0.0, 12.88], [-6.85, 3.82, 12.88], [-9.15, 5.73, 13.63], [-9.15, 1.91, 13.63], [-6.85, 7.64, 14.37], [-11.46, 3.82, 14.37], [-8.41, 3.82, 15.93], [-9.9, 0.0, 15.93], [0.0, 1.91, 16.68], [0.0, 5.73, 16.68], [-9.9, 3.82, 17.42], [-8.41, 7.64, 17.42], [-11.47, 0.0, 18.99], [-6.89, 3.82, 18.9], [-9.21, 5.72, 19.75], [-9.21, 1.91, 19.75], [-6.88, 0.0, 20.39], [-11.53, 3.82, 20.6], [-8.23, 3.82, 21.99], [-9.87, 0.01, 22.11], [-0.14, 1.92, 22.98], [-0.13, 5.73, 22.97], [-9.83, 3.82, 23.34], [-8.3, 0.01, 23.52], [-3.75, 5.75, 43.78], [-5.79, 5.74, 44.47], [-6.58, 0.02, 43.4], [-0.45, 0.02, 42.64], [-8.85, 0.02, 43.31], [-2.61, 0.02, 43.23], [-9.21, 1.93, 42.16], [-11.68, 1.93, 42.04], [-3.44, 0.02, 40.94], [-5.72, 0.02, 41.07], [-6.38, 5.75, 39.91], [-0.29, 5.74, 39.83], [-8.69, 5.75, 39.88], [-2.6, 5.75, 39.92], [-9.42, 0.03, 38.8], [-11.73, 0.01, 38.8], [-3.32, 5.76, 37.69], [-5.63, 5.74, 37.69], [-6.37, 0.01, 36.59], [-0.26, 0.01, 36.59], [-8.68, 0.03, 36.59], [-2.57, 0.03, 36.6], [-9.42, 1.94, 35.5], [-11.73, 1.92, 35.5], [-3.32, 0.03, 34.39], [-5.63, 0.01, 34.39], [-6.37, 5.74, 33.29], [-0.26, 5.74, 33.29], [-8.68, 5.76, 33.29], [-2.57, 5.76, 33.29], [-9.42, 0.03, 32.19], [-11.73, 0.01, 32.19], [-3.32, 5.76, 31.09], [-5.63, 5.74, 31.09], [-6.39, 0.01, 30.05], [-0.29, 0.02, 29.99], [-8.7, 0.02, 29.97], [-2.6, 0.03, 30.02], [-9.51, 1.93, 28.9], [-11.8, 1.92, 28.86], [-3.15, 0.02, 27.74], [-5.61, 0.02, 27.83], [-6.6, 5.73, 27.26], [-0.44, 5.79, 26.65], [-8.75, 5.73, 26.67], [-2.7, 5.76, 26.6], [-9.48, 0.02, 25.52], [-11.77, 0.01, 25.43], [-3.75, 1.93, 43.78], [-5.79, 1.92, 44.47], [-6.58, 3.83, 43.4], [-0.45, 3.84, 42.64], [-8.85, 3.84, 43.31], [-2.61, 3.84, 43.23], [-9.21, 5.75, 42.16], [-11.68, 5.75, 42.04], [-3.44, 3.84, 40.94], [-5.72, 3.84, 41.07], [-6.38, 1.93, 39.91], [-0.29, 1.92, 39.83], [-8.69, 1.94, 39.88], [-2.6, 1.93, 39.92], [-9.42, 3.85, 38.8], [-11.73, 3.83, 38.8], [-3.32, 1.94, 37.69], [-5.63, 1.92, 37.69], [-6.37, 3.83, 36.59], [-0.26, 3.83, 36.59], [-8.68, 3.85, 36.59], [-2.57, 3.85, 36.6], [-9.42, 5.75, 35.5], [-11.73, 5.74, 35.5], [-3.32, 3.85, 34.39], [-5.63, 3.83, 34.39], [-6.37, 1.92, 33.29], [-0.26, 1.92, 33.29], [-8.68, 1.94, 33.29], [-2.57, 1.94, 33.29], [-9.42, 3.85, 32.19], [-11.73, 3.83, 32.19], [-3.32, 1.94, 31.09], [-5.63, 1.92, 31.09], [-6.39, 3.83, 30.04], [-0.29, 3.84, 29.98], [-8.7, 3.84, 29.98], [-2.6, 3.85, 30.01], [-9.51, 5.75, 28.9], [-11.8, 5.75, 28.85], [-3.11, 3.83, 27.71], [-5.57, 3.83, 27.83], [-6.6, 1.94, 27.26], [-0.44, 1.88, 26.65], [-8.75, 1.95, 26.67], [-2.7, 1.91, 26.6], [-9.64, 3.84, 25.64], [-11.95, 3.83, 25.52]], "relaxed_positions_A": [[-5.21, 0.0, 6.73], [-0.89, 3.82, 6.73], [-3.05, 5.73, 7.63], [-3.05, 1.91, 7.63], [-0.66, 0.0, 8.16], [-5.44, 3.82, 8.17], [-2.35, 3.82, 9.85], [-3.75, 0.0, 9.85], [-6.1, 1.91, 10.55], [-6.1, 5.73, 10.55], [-3.83, 3.82, 11.35], [-2.27, 0.0, 11.35], [-5.36, 0.0, 12.88], [-0.74, 3.82, 12.88], [-3.05, 5.73, 13.63], [-3.05, 1.91, 13.63], [-0.74, 7.64, 14.37], [-5.36, 3.82, 14.37], [-2.31, 3.82, 15.93], [-3.79, 0.0, 15.93], [-6.1, 1.91, 16.68], [-6.1, 5.73, 16.68], [-3.79, 3.82, 17.42], [-2.31, 7.64, 17.42], [-5.34, 0.0, 18.95], [-0.71, 3.82, 19.01], [-2.99, 5.73, 19.74], [-2.99, 1.91, 19.74], [-0.67, 0.0, 20.58], [-5.36, 3.82, 20.37], [-2.46, 3.82, 22.15], [-3.82, 0.0, 21.96], [-5.99, 1.91, 22.57], [-6.0, 5.73, 22.57], [-4.01, 3.82, 23.59], [-2.33, 0.01, 23.44], [-11.31, 0.0, 6.73], [-6.99, 3.82, 6.73], [-9.15, 5.73, 7.63], [-9.15, 1.91, 7.63], [-6.76, 0.0, 8.16], [-11.54, 3.82, 8.17], [-8.45, 3.82, 9.85], [-9.85, 0.0, 9.85], [-12.2, 1.91, 10.55], [-12.21, 5.73, 10.55], [-9.93, 3.82, 11.35], [-8.37, 0.0, 11.35], [-11.46, 0.0, 12.88], [-6.85, 3.82, 12.88], [-9.15, 5.73, 13.63], [-9.15, 1.91, 13.63], [-6.85, 7.64, 14.37], [-11.46, 3.82, 14.37], [-8.41, 3.82, 15.93], [-9.9, 0.0, 15.93], [0.0, 1.91, 16.68], [0.0, 5.73, 16.68], [-9.9, 3.82, 17.42], [-8.41, 7.64, 17.42], [-11.47, 0.0, 18.99], [-6.88, 3.82, 18.92], [-9.2, 5.72, 19.74], [-9.2, 1.92, 19.74], [-6.87, 0.0, 20.4], [-11.52, 3.82, 20.6], [-8.22, 3.82, 22.01], [-9.87, 0.0, 22.11], [-0.13, 1.92, 22.94], [-0.13, 5.73, 22.94], [-9.84, 3.82, 23.35], [-8.3, 0.01, 23.53], [-3.76, 5.74, 43.78], [-5.8, 5.74, 44.47], [-6.59, 0.01, 43.4], [-0.46, 0.02, 42.64], [-8.86, 0.02, 43.31], [-2.62, 0.02, 43.23], [-9.22, 1.92, 42.16], [-11.69, 1.93, 42.04], [-3.46, 0.02, 40.94], [-5.73, 0.02, 41.07], [-6.39, 5.74, 39.91], [-0.3, 5.74, 39.83], [-8.7, 5.75, 39.88], [-2.61, 5.75, 39.92], [-9.43, 0.03, 38.8], [-11.74, 0.01, 38.8], [-3.33, 5.75, 37.7], [-5.64, 5.74, 37.69], [-6.38, 0.01, 36.6], [-0.27, 0.01, 36.6], [-8.69, 0.03, 36.6], [-2.58, 0.03, 36.6], [-9.43, 1.93, 35.5], [-11.74, 1.92, 35.5], [-3.33, 0.03, 34.39], [-5.64, 0.01, 34.39], [-6.38, 5.73, 33.29], [-0.27, 5.73, 33.29], [-8.69, 5.75, 33.3], [-2.58, 5.75, 33.3], [-9.43, 0.03, 32.2], [-11.74, 0.01, 32.2], [-3.33, 5.75, 31.09], [-5.64, 5.74, 31.09], [-6.39, 0.01, 30.04], [-0.3, 0.02, 29.99], [-8.71, 0.02, 29.98], [-2.6, 0.02, 30.02], [-9.52, 1.93, 28.91], [-11.8, 1.92, 28.85], [-3.16, 0.02, 27.75], [-5.61, 0.01, 27.81], [-6.62, 5.73, 27.25], [-0.46, 5.79, 26.63], [-8.76, 5.72, 26.67], [-2.72, 5.76, 26.6], [-9.5, 0.02, 25.53], [-11.78, 0.01, 25.43], [-3.76, 1.93, 43.78], [-5.8, 1.92, 44.47], [-6.59, 3.83, 43.4], [-0.46, 3.83, 42.64], [-8.86, 3.83, 43.31], [-2.62, 3.84, 43.23], [-9.22, 5.74, 42.16], [-11.69, 5.74, 42.04], [-3.46, 3.84, 40.94], [-5.73, 3.83, 41.07], [-6.39, 1.92, 39.91], [-0.3, 1.92, 39.83], [-8.7, 1.93, 39.88], [-2.61, 1.93, 39.92], [-9.43, 3.84, 38.8], [-11.74, 3.83, 38.8], [-3.33, 1.94, 37.7], [-5.64, 1.92, 37.69], [-6.38, 3.82, 36.6], [-0.27, 3.83, 36.6], [-8.69, 3.84, 36.6], [-2.58, 3.84, 36.6], [-9.43, 5.75, 35.5], [-11.74, 5.74, 35.5], [-3.33, 3.84, 34.39], [-5.64, 3.83, 34.39], [-6.38, 1.92, 33.29], [-0.27, 1.92, 33.29], [-8.69, 1.93, 33.3], [-2.58, 1.94, 33.3], [-9.43, 3.84, 32.2], [-11.74, 3.83, 32.2], [-3.33, 1.94, 31.09], [-5.64, 1.92, 31.09], [-6.39, 3.83, 30.04], [-0.3, 3.84, 29.98], [-8.7, 3.84, 29.98], [-2.6, 3.84, 30.02], [-9.52, 5.74, 28.91], [-11.8, 5.75, 28.85], [-3.11, 3.83, 27.72], [-5.57, 3.83, 27.82], [-6.62, 1.94, 27.25], [-0.46, 1.88, 26.63], [-8.76, 1.94, 26.67], [-2.72, 1.91, 26.6], [-9.67, 3.83, 25.63], [-11.97, 3.83, 25.52]], "largest_force_eV_per_A": 0.023}, "run_times": ["structure search with the learned potential PET-MAD and D3 (168 atoms): 201 s on 16 vCPUs (Intel Xeon).", "r²SCAN+rVV10 potentials and edges of a bulk crystal in our DFT code, 2 runs (6 to 8 atoms): 5 to 7 s each on 16 vCPUs (AMD EPYC).", "HSE06 band edges of a bulk crystal in our DFT code, 2 runs (6 to 8 atoms): 10 to 20 s each on 16 vCPUs (AMD EPYC, Intel Xeon).", "r²SCAN+rVV10 relaxation of a slab in our DFT code, 3 runs (72 to 168 atoms): 62 to 189 s each on 16 vCPUs (AMD EPYC, Intel Xeon).", "r²SCAN+rVV10 single point of a slab in our DFT code, 3 runs (72 to 168 atoms): 34 to 175 s each on 16 vCPUs (AMD EPYC)."]}